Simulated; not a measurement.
{"reaction": "MoO2Br2 + cyclo[NHSiH2NHSiH2] → MoO2(NHSiH2NHSiH2Br)Br", "site": "cyclo[NHSiH2NHSiH2] stands for a silazane ring of two Si. The surface is silicon nitride.", "what": "Exchange, which opens the ring. It breaks Mo–Br and Si–N, and makes Mo–N and Si–Br.", "about": "In area-selective deposition, unwanted growth often starts at a few sites or flaws of the surface that should stay bare. This is one first reaction at such a site, of a precursor, a fragment of one, an inhibitor, a co-reactant or a by-product. The second reactant is a small molecule that stands for one site of a surface, and its other groups only cap the bonds that would go on into the solid. It's free in the gas, so it lacks the solid's stiffness, crowding and neighbouring sites, and a cap that bends round and binds can set a value or a trend. Each molecule is taken as a monomer, though some dimerise, as many of Al's do. The entropies and rates are those of two free molecules, so they don't give a chance of sticking to a surface. The reaction was listed by rule, so the same pair may react faster in another way, and its molecules may never have been made. A complex may be held by a cap, and needn't be the lowest. Formulas show which atoms were joined at the start, and no multiple bonds.", "method": {"program": "PySCF 2.15.1, in Gaussian basis sets with density fitting. Elements beyond Kr have scalar-relativistic core potentials, and lighter ones no relativity.", "search": "The learned potential OrbMol-v2 searched each molecule's shapes, conformers and spins. It sought the path from random guesses with the bonds half made, and by drawing the free molecules together, and followed each saddle down on both sides. Isomers of one complex are taken to interconvert freely.", "structures": "The lowest few forms of each molecule and the lowest path's saddles were relaxed in ωB97X-D3(BJ), in def2-TZVP with def2-SVP on C and H. So were that path's intermediates, and the reactants' complex and the deepest one where the potential binds them by over 34 kJ/mol, in one whole spin. That functional also gave the harmonic vibrations (by finite differences), the dipoles, the Mayer bond orders and the Hirshfeld charges, whose free atoms are spherical, spin-restricted Hartree–Fock ones.", "energies": "Single points on those structures in def2-TZVPD, with no counterpoise correction. ωB97M-V is the main method, and each molecule has the spin that is lowest in it. Open shells are unrestricted, and so is a singlet saddle, pair's complex or molecule with a partly filled d shell, where ωB97X-D3(BJ) finds that lower. Those states were tested for stability only in that functional, from which the others start. The d⁰ molecules of Cr, Ru and Os were tested too, unless a doubt says otherwise, but are taken as open shells only where all four functionals prefer that by 8 kJ/mol or more, since exact exchange favours it. Other singlet molecules are restricted and untested. r²SCAN has no exact exchange, and usually puts barriers too low. Spin–orbit coupling is left out, but for the levels of free O, OH and halogen atoms, which are from separate first-order PBE0 runs in our DFT code.", "thermal_terms": "Ideal gases at 1 bar, of rigid rotors with unscaled harmonic vibrations, each in one conformer. The entropy of modes under about 100 cm⁻¹ is damped by Grimme's formula. All the methods share these terms.", "rates": "Transition-state theory from the free reactants over each saddle, with Eckart's tunnelling. That is in series with their meeting, as hard spheres 5 Å across, and with the products' parting, by detailed balance with such a meeting (or for a single product, with its falling apart at kT/h). They're forward rates, in the limit of high pressure, with any complex in a steady state. An error of 10 kJ/mol changes one eightfold at 300 °C. The shared entropies' error can be tenfold too, and isn't in the spread."}, "known_errors": ["Against measurements on small molecules, ωB97M-V missed three of our five marks. Its reaction enthalpies are off by 7 kJ/mol on average (8%) in 27 cases with no transition metal, which passed, and by 20 (24%) in 14 with one, which missed. Its 16 rates of abstraction are off threefold on average, which passed. Its 12 other rates are off twentyfold, and their changes between like cases by 106%, which missed. The worst are its only two of transition metals: Ti(NMe2)4 with NH3 is ten million times too slow, for no known reason, and Fe(CO)4 with H2, which changes spin, 20,000 times too fast. Its 20 activation energies are off by 7 kJ/mol (42%), which missed. In that order CCSD(T), which lacks that Ti case, is off by 6%, 16%, elevenfold, eightfold and 21%. Four more cases have no calculated rate. Nearly all the rates are of silanes and germanes, and none is of Mo, W, Ru, Rh or Ir, nor of an exchange between centres, a silylation, an addition to an oxo or a transfer of O.", "In 47 random cases with a rate, most of them small, a separate search from other random starts gave one over ten times higher in 1 (2%), by 300,000 times, and over ten times lower in 2.", "DFT refines only the potential's lowest saddle for a stage, unless that fails. ", "No site's model was checked against a measurement on a surface. So a small difference between two sites may be chance."], "molecules": {"MoO2Br2": {"spin": "singlet", "reacting_bonds": ["Mo–Br 2.38 Å, order 1.03"], "charges_e": ["Mo +0.83"], "dipole_D": 1.25, "symmetry_number": 2}, "cyclo[NHSiH2NHSiH2]": {"spin": "singlet", "reacting_bonds": ["Si–N 1.73 Å, order 1.05"], "charges_e": ["Si +0.42"], "dipole_D": 0.0, "symmetry_number": 4}, "MoO2(NHSiH2NHSiH2Br)Br": {"spin": "singlet", "reacting_bonds": ["Mo–N 1.95 Å, order 0.99", "Si–Br 2.23 Å, order 1.12"], "charges_e": ["Mo +0.87", "Si +0.35"], "dipole_D": 3.38, "symmetry_number": 1}}, "the_parted_bond_in_the_product": "Mo–Br 5.58 Å, order 0.00", "reaction_enthalpy_at_298_K_kJ_mol": {"ωB97M-V": -102.0, "PW6B95-D3(BJ)": -95.2, "PBE0-D3(BJ)": -103.0, "r²SCAN-D4": -96.8, "range": "7.8 kJ/mol, 8% of their mean size", "signs": "agree"}, "of_which_zero_point_kJ_mol": 7.8, "reaction_entropy_at_298_K_J_mol_K": -167.1, "ωB97M-V_reaction_free_energy_at_1_bar_kJ_mol": {"100 °C": -38.7, "200 °C": -20.7, "300 °C": -2.7, "400 °C": 15.3}, "paths": [{"whole_spin": "singlet", "tries": 128, "path": "The lowest found. A lower one may exist.", "stages": [{"saddle_between": "the reactants' complex and the product, by descents in DFT", "imaginary_mode_cm-1": "47i", "enthalpy_over_the_free_reactants_at_298_K_kJ_mol": {"ωB97M-V": -5.0, "PW6B95-D3(BJ)": -5.6, "PBE0-D3(BJ)": -12.7, "r²SCAN-D4": -2.0, "range": "10.7 kJ/mol, of values near zero", "signs": "too near zero to tell"}, "of_which_zero_point_kJ_mol": 8.6, "entropy_at_298_K_J_mol_K": -190.2, "parting": ["Mo–Br 2.63 Å, order 0.65", "Si–N 1.99 Å, order 0.64"], "forming": ["Mo–N 2.13 Å, order 0.57", "Si–Br 2.45 Å, order 0.65"], "charge_on_the_first_reactants_atoms_e": -0.01, "structure_Å": "Mo 0.00 0.00 0.00; Br -1.39 2.11 -0.75; Br -1.53 -1.08 -1.58; O 1.48 -0.18 -0.73; O -0.11 -1.06 1.28; N 1.74 3.61 0.77; H 2.26 4.41 0.45; Si 0.01 3.44 0.76; H -0.36 4.61 -0.09; H -0.79 3.65 2.00; N 0.52 1.59 1.31; H 0.10 1.36 2.21; Si 2.22 2.11 1.45; H 3.19 1.31 0.67; H 2.62 2.12 2.88"}], "lowest_complexes_found": [{"what": "the reactants' complex", "enthalpy_over_the_free_reactants_at_298_K_kJ_mol": {"ωB97M-V": -56.0, "PW6B95-D3(BJ)": -53.9, "PBE0-D3(BJ)": -55.7, "r²SCAN-D4": -48.3, "range": "7.7 kJ/mol, 14% of their mean size", "signs": "agree"}, "entropy_at_298_K_J_mol_K": -175.4, "parting": ["Mo–Br 2.52 Å, order 0.89", "Si–N 1.80 Å, order 0.84"], "forming": ["Mo–N 2.23 Å, order 0.46", "Si–Br 3.36 Å, order 0.05"], "charge_on_the_first_reactants_atoms_e": -0.2}]}], "rates": {"°C": [100, 200, 300, 400], "log10_rate_constant_cm3_per_molecule_and_s": {"ωB97M-V": [-15.7, -15.7, -15.7, -15.7], "PW6B95-D3(BJ)": [-15.6, -15.7, -15.7, -15.6], "PBE0-D3(BJ)": [-14.6, -14.9, -15.0, -15.1], "r²SCAN-D4": [-16.1, -16.1, -16.0, -15.9], "range": [1.5, 1.2, 1.0, 0.8]}, "ωB97M-V_log10_chance_per_collision": [-6.1, -6.2, -6.2, -6.2], "ωB97M-V_limited_at_300_°C_by": "a saddle", "ωB97M-V_tunnelling_factor_at_the_highest_saddle": [1.0, 1.0, 1.0, 1.0]}, "doubts": ["Some of these results are doubtful; see the notes after them."], "notes_on_the_results": {"doubts": ["In the product the new group has bent back and binds the metal again (Mo–N 2.59 Å, order 0.23), which lowers its enthalpy and entropy. A surface may not allow that, unless it's by a neighbouring group of the site itself.", "cyclo[NHSiH2NHSiH2] has an imaginary mode, of 164i cm⁻¹, which is counted as real. A lower structure may lie near.", "Its highest saddle lies below the free reactants in electronic energy, where transition-state theory overstates the rate. No barrier was sought on the way into the complex before it."]}, "run_times": ["search over shapes, conformers and spins, with the learned potential OrbMol-v2, 3 runs (5 to 15 atoms): 17 to 80 s each on 4 vCPUs (AMD EPYC).", "ωB97X-D3(BJ) relaxations and vibrations, and single points in four functionals, in PySCF, 2 runs (5 to 10 atoms): 187 to 280 s each on 8 vCPUs (AMD EPYC).", "ωB97X-D3(BJ) relaxations and vibrations, and single points in four functionals, in PySCF (15 atoms): 2,981 s on 16 vCPUs (AMD EPYC).", "search for a reaction's path, with the learned potential OrbMol-v2, 2 runs (15 atoms): 413 to 472 s each on 16 vCPUs (AMD EPYC).", "ωB97X-D3(BJ) saddle search and vibrations, and single points in four functionals, in PySCF (15 atoms): 5,159 s on 16 vCPUs (AMD EPYC).", "ωB97X-D3(BJ) relaxation of a complex, its vibrations, and single points in four functionals, in PySCF (15 atoms): 2,673 s on 16 vCPUs (AMD EPYC)."]}